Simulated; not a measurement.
{"film": "amorphous In–Ga–Zn oxide (In:Ga:Zn = 1:1:2)", "defect": "an oxygen vacancy", "series": "Oxygen vacancies in amorphous In–Ga–Zn oxide (In:Ga:Zn = 1:1:2), from site to site", "method": "Plane-wave PAW DFT in our DFT code, at the one k-point (¼, ¼, ¼) and at the film's own fixed lattice. r²SCAN found the structures, with the middle of a smooth cutoff at 330 eV in the searches and then at 540 eV. HSE06, DD-PBE0 and HISS are single points at those structures, at 510 eV. DD-PBE0 has 1/ε∞ = 0.28 of exact exchange, by the film's calculated ε∞, and HISS is a double range-separated hybrid. An even number of electrons was relaxed without spin, and then tested for a lower magnetic state in r²SCAN, but in the hybrids only at saddles with a narrow gap. \"HSE06, relaxed\" is no single point, but has each structure converged again in HSE06. At each charge DFT relaxed starting structures about the site, and for a full shell that stayed there a learned potential proposed more. The lowest form at the site was taken, which needn't be the lowest in the cell. Where hops were searched, it then settled, step by step, into any lower minimum that it reaches with its electrons kept, either over less than 0.2 eV or, if that minimum is no hop away, by a way no higher than its lowest hop. Values are for the settled form unless they say otherwise. A vacancy lies at that O site of the perfect film which is left over when all O are matched to those by the least movement, so it can move while trapped electrons stay on some of the same metals. An ionised one often settles at another site, and its main level then includes that move. Annealing, which wasn't done, would let an ionised one find lower sites and the glass close up further about it, and so raise its levels. A hop moves an O or H by over 1.5 Å to another site, or changes what an H is bonded to. It keeps any trapped electrons at every minimum and saddle on its way, and in r²SCAN has a barrier back of at least 0.15 eV. Its barrier is r²SCAN's highest saddle over the start, with no zero-point energy or correction for images. Where it has several, those within 0.1 eV of that one were tested too, and some lower ones, as where its prefactor is large. Its rate adds the waiting time over any of them that lengthens the wait by a quarter or more in some method. An untested one may still be the slowest. A rate is along that one way, and counts no time in any minimum but the start. A hop's end may fall further. A single hop may be undone, so these aren't the activation energies of diffusion. Climbing-image nudged elastic bands (NEBs) ran towards the likeliest neighbouring minima. A saddle was sought at each hump, and any that converged was relaxed down both sides, until saddles, or NEBs with no hump, joined the two ends, or a few rounds had run. The lowest hops found are given, with each sort of end in turn. Rates are from harmonic transition-state theory with quantum modes and no thermal expansion, times Skodje and Truhlar's tunnelling factor for a parabolic barrier. A prefactor is one saddle's rate divided by exp(−barrier/kT), so it includes the zero-point energy, which the barrier leaves out. Every method's rate has r²SCAN's prefactor, in which any other mode within 15 cm⁻¹ of zero counts as 15. The modes are the whole cell's, at the lower cutoff. Structures and charges are r²SCAN's. In, Ga and Zn count as bonded to O within 2.65, 2.35 and 2.5 Å, and to H within 2.45, 2.2 and 2.25. A bond to O is broken or made if it passes that by 0.15 Å on both sides. Coordinates are in Å from the O, the vacant site, the H or the middle of two H.", "film's_making": "The film is modelled by 8 cubic, periodic and stoichiometric cells of 162 atoms, with no surface and no hydrogen of their own. A learned potential cooled each from a melt, at 30 K/ps from 1,900 to 700 K, at no pressure. Most compositions were cooled more slowly, but those like this one then tend to crystallise. r²SCAN relaxed the cells to zero pressure, though a cube keeps a shear stress of about 1 GPa, and aged them: it put a vacancy (neutral, and +2) or a proton at each O, or a hydride beside each metal atom, relaxed, undid that and relaxed again, and kept any form that was over 0.04 eV lower with no O–O or metal–metal bond. A wider search can still find lower ones. A sputtered or ALD film isn't made so, and its structure may differ.", "known_errors": "At 34 sites r²SCAN's search was repeated with twice the effort and another seed. Of their 50 lowest barriers, 37 stayed within 0.05 eV. The rest moved by a median of 24%, and three several-fold, mostly as the defect began in another form. At the full cutoff and with opposite finite differences, 12 hops' r²SCAN prefactors moved by 0.08 of a decade (root mean square; 20%), but the harmonic approximation itself wasn't tested. Converged again in cells eight times as large, in r²SCAN at the lower cutoff, 61 barriers moved by 0.10 eV (root mean square; 12% of their mean), and most where the defect rearranges the film widely. Nine more had saddles whose filled level lay over r²SCAN's conduction edge or within 0.3 eV of it, and at least four of those ionised. Even with their electrons kept at the defect, the nine fell by 25% on average (17% in HSE06 at those structures), and two by over 75%. At the same structures, 31 r²SCAN barriers differed in VASP by 0.05 eV (root mean square; 6%). Against the RPA at the same structures, 36 barriers of defects with H were on average 12% lower in r²SCAN, and 7 to 8% in HSE06 and DD-PBE0, while HISS's scattered by 12%. For 24 of bare vacancies, the root mean square difference was 5% in HSE06 and DD-PBE0, 10% in r²SCAN and 14% in HISS. ", "lab_check": "We found no measured barrier or rate that is known to be this defect's, so these values are unchecked. Models of films' anneals and transistors' drift that were built on like calculations have missed their tests against measurements.", "cell": {"atoms": "In18 Ga18 Zn36 O90", "side_Å": 12.8, "film's_density_g/cm³": 5.67}, "site": "cell 6, site 122 (In2Zn2), an O that was chosen at random, apart from its cell's others", "charges": [{"charge": "+2", "start": {"vacant_O_site_in_the_perfect_film,_which_isn't_the_chosen_one": {"its_metals_(and_how_many_O_each_has)": "In at 2.21 Å (6 O), In at 2.21 Å (5 O), In at 2.27 Å (6 O), In at 2.34 Å (6 O)", "Bader_charge_e": -1.3, "electron's_potential_energy_over_the_mean_at_O_eV": 0.39}}, "search": "19 relaxations at neighbouring places, 48 NEBs and 46 saddles", "hops": [{"hop": "the vacancy moves", "saddles_on_the_way": 4, "at_the_highest": "a rearrangement on the way", "film's_change": {"furthest_move": "O by 1.85 Å", "move_over_0.5_Å": "7 O, 5 Zn, 3 In and 1 Ga", "bonds_broken": "4 In–O, 1 Ga–O and 8 Zn–O", "bonds_made": "5 In–O, 1 Ga–O and 6 Zn–O"}, "saddle": {"its_unstable_mode_moves_most": "O", "moving_O's_metals": "Zn at 1.92 Å (4 O), Ga at 2.00 Å (5 O), In at 2.24 Å (5 O)", "atoms_within_3.5_Å_of_the_moving_O_xyz": "O 0.00 0.00 0.00; Zn -1.55 0.43 1.05; Ga 0.56 -1.22 -1.48; In 1.16 1.69 0.90; O -0.70 -0.35 -2.58; O 1.77 -2.11 -0.25; Zn 0.62 -2.40 1.39; O 2.59 1.07 -0.47; O -0.73 2.34 1.54; In -1.68 1.36 -2.07; O -2.69 1.56 -0.28; O 1.86 0.90 2.66; O 2.01 -0.52 -2.67; O -0.99 -3.22 0.85", "imaginary_wavenumber_cm⁻¹": 70}, "end": {"metals_about_the_emptied_site": "In2Zn2"}, "end_over_the_start_eV": {"r²SCAN": 0.19, "HSE06": 0.12, "DD-PBE0": 0.1, "HISS": 0.09, "HSE06, relaxed": 0.12}, "barrier_eV": {"r²SCAN": 0.55, "HSE06": 0.54, "DD-PBE0": 0.52, "HISS": 0.52, "HSE06, relaxed": 0.51}, "barrier's_range_across_methods": {"eV": 0.04, "percent_of_their_mean": 7}, "zero-point_change_eV": 0.01, "rates": {"100 °C": {"prefactor_THz": 6.6, "log10_of_the_rate_per_second": {"r²SCAN": 5.4, "HSE06": 5.6, "DD-PBE0": 5.7, "HISS": 5.8, "HSE06, relaxed": 5.9}, "range_in_decades": 0.5}, "250 °C": {"prefactor_THz": 7.2, "log10_of_the_rate_per_second": {"r²SCAN": 7.6, "HSE06": 7.7, "DD-PBE0": 7.8, "HISS": 7.8, "HSE06, relaxed": 7.9}, "range_in_decades": 0.4}, "400 °C": {"prefactor_THz": 7.5, "log10_of_the_rate_per_second": {"r²SCAN": 8.8, "HSE06": 8.9, "DD-PBE0": 8.9, "HISS": 9.0, "HSE06, relaxed": 9.1}, "range_in_decades": 0.3}}}, {"hop": "the vacancy moves", "saddles_on_the_way": 3, "at_the_highest": "a rearrangement on the way", "film's_change": {"furthest_move": "O by 1.53 Å", "move_over_0.5_Å": "2 O, 1 In, 2 Zn and 1 Ga", "bonds_broken": "2 In–O, 1 Ga–O and 1 Zn–O", "bonds_made": "2 In–O, 1 Ga–O and 2 Zn–O"}, "saddle": {"its_unstable_mode_moves_most": "O", "moving_O's_metals": "Zn at 1.96 Å (4 O), In at 2.03 Å (5 O), In at 2.58 Å (5 O)", "atoms_within_3.5_Å_of_the_moving_O_xyz": "O 0.00 0.00 0.00; Zn 1.74 0.45 0.76; In -0.67 -1.91 0.09; Zn -1.22 0.32 2.19; In -0.53 2.53 -0.05; Zn 0.07 0.66 -2.69; O 1.13 2.28 1.11; O -2.07 1.63 1.04; O -2.35 -1.15 1.46; O 3.07 -0.19 -0.45; O -0.76 2.23 -2.05; Zn -3.23 0.27 0.18; O 0.78 -3.28 -0.84", "imaginary_wavenumber_cm⁻¹": 128}, "end": {"metals_about_the_emptied_site": "InGaZn2"}, "end_over_the_start_eV": {"r²SCAN": 0.46, "HSE06": 0.45, "DD-PBE0": 0.44, "HISS": 0.5, "HSE06, relaxed": 0.43}, "barrier_eV": {"r²SCAN": 0.62, "HSE06": 0.57, "DD-PBE0": 0.57, "HISS": 0.62, "HSE06, relaxed": 0.56}, "barrier's_range_across_methods": {"eV": 0.06, "percent_of_their_mean": 10}, "zero-point_change_eV": 0.0, "other_saddles_that_slow_it": [{"over_r²SCAN's_highest_eV": {"r²SCAN": -0.12, "HSE06": -0.08, "DD-PBE0": -0.09, "HISS": -0.08}, "imaginary_wavenumber_cm⁻¹": 82, "zero-point_change_eV": -0.01, "prefactor_THz": {"100 °C": 0.72, "250 °C": 0.69, "400 °C": 0.68}}], "rates": {"100 °C": {"prefactor_THz": 1.1, "log10_of_the_rate_per_second": {"r²SCAN": 3.7, "HSE06": 4.4, "DD-PBE0": 4.3, "HISS": 3.6, "HSE06, relaxed": 4.4}, "range_in_decades": 0.8}, "250 °C": {"prefactor_THz": 1.1, "log10_of_the_rate_per_second": {"r²SCAN": 6.0, "HSE06": 6.5, "DD-PBE0": 6.5, "HISS": 5.9, "HSE06, relaxed": 6.5}, "range_in_decades": 0.6}, "400 °C": {"prefactor_THz": 1.1, "log10_of_the_rate_per_second": {"r²SCAN": 7.3, "HSE06": 7.7, "DD-PBE0": 7.7, "HISS": 7.2, "HSE06, relaxed": 7.7}, "range_in_decades": 0.5}}, "notes": ["Its rates count the other saddle given too, while the barrier and the prefactor beside them are those of r²SCAN's highest alone. A height over it is from single points at both saddles, as the search left them, with spin tested only at a narrow gap. Relaxed HSE06 takes HSE06's."]}, {"hop": "the vacancy moves", "saddles_on_the_way": 2, "film's_change": {"furthest_move": "O by 2.42 Å", "move_over_0.5_Å": "5 O, 4 Zn and 2 In", "bonds_broken": "4 In–O and 5 Zn–O", "bonds_made": "4 In–O and 4 Zn–O"}, "saddle": {"its_unstable_mode_moves_most": "O", "moving_O's_metals": "In at 2.05 Å (4 O), In at 2.13 Å (6 O)", "atoms_within_3.5_Å_of_the_moving_O_xyz": "O 0.00 0.00 0.00; In -1.84 -0.89 -0.12; In 0.28 1.93 -0.85; Zn 0.70 -1.55 -1.90; In 2.66 -0.11 -0.20; O 1.71 0.14 -2.16; O -0.85 -2.50 -0.80; O 2.10 1.87 0.32; In 0.92 -0.63 2.65; O -0.92 2.60 0.88; O 2.36 -1.42 1.42; In -2.07 1.36 2.07; O -0.27 -2.62 2.00; O -2.93 -0.68 1.62; O -0.93 0.02 3.36", "imaginary_wavenumber_cm⁻¹": 91}, "end": {"metals_about_the_emptied_site": "In2Zn2"}, "end_over_the_start_eV": {"r²SCAN": 0.65, "HSE06": 0.68, "DD-PBE0": 0.67, "HISS": 0.7, "HSE06, relaxed": 0.67}, "barrier_eV": {"r²SCAN": 0.85, "HSE06": 0.87, "DD-PBE0": 0.86, "HISS": 0.87, "HSE06, relaxed": 0.87}, "barrier's_range_across_methods": {"eV": 0.03, "percent_of_their_mean": 3}, "zero-point_change_eV": 0.03, "rates": {"100 °C": {"prefactor_THz": 0.53, "log10_of_the_rate_per_second": {"r²SCAN": 0.3, "HSE06": 0.0, "DD-PBE0": 0.2, "HISS": -0.1, "HSE06, relaxed": 0.0}, "range_in_decades": 0.4}, "250 °C": {"prefactor_THz": 0.62, "log10_of_the_rate_per_second": {"r²SCAN": 3.6, "HSE06": 3.5, "DD-PBE0": 3.5, "HISS": 3.4, "HSE06, relaxed": 3.5}, "range_in_decades": 0.3}, "400 °C": {"prefactor_THz": 0.66, "log10_of_the_rate_per_second": {"r²SCAN": 5.5, "HSE06": 5.3, "DD-PBE0": 5.4, "HISS": 5.3, "HSE06, relaxed": 5.3}, "range_in_decades": 0.2}}}], "notes": ["The search ended while the defect was still finding lower forms, so few of this one's hops were tried."]}, {"charge": "0", "start": {"vacant_O_site_in_the_perfect_film": {"its_metals_(and_how_many_O_each_has)": "Zn at 1.96 Å (4 O), Zn at 2.04 Å (4 O), In at 2.15 Å (6 O), In at 2.15 Å (5 O)", "Bader_charge_e": -1.28, "electron's_potential_energy_over_the_mean_at_O_eV": -0.13}, "trapped_electrons": {"of_the_highest_filled_level": "In with 5 O has 14% (and gains 0.59 e), Zn with 3 O has 13% (and gains 0.35 e), In with 4 O has 6% (and gains 0.20 e)", "closest_of_those_metals": "In–Zn at 2.77 Å, against 3.38 in the perfect film"}}, "search": "11 relaxations at neighbouring places, 19 NEBs and 18 saddles", "ionising": "It can give electrons to the conduction band. In r²SCAN the lowest such way found has its top 0.56 eV over the start. That is only an upper bound, and has no rate, since the band lies well over its true edge at this k-point. That way is lower than any hop that was found at this charge, so in r²SCAN it would probably ionise first.", "hops": [{"hop": "the vacancy moves", "saddles_on_the_way": 2, "film's_change": {"furthest_move": "O by 2.46 Å", "move_over_0.5_Å": "2 O and 2 Zn", "bonds_broken": "1 Ga–O and 4 Zn–O", "bonds_made": "2 In–O and 4 Zn–O"}, "saddle": {"its_unstable_mode_moves_most": "O", "moving_O's_metals": "Zn at 1.90 Å (4 O), In at 2.01 Å (5 O)", "atoms_within_3.5_Å_of_the_moving_O_xyz": "O 0.00 0.00 0.00; Zn 1.79 -0.29 -0.55; In -0.30 1.16 1.62; O -1.86 -1.46 -1.05; Zn -0.27 -2.54 -0.46; O 0.99 -1.56 -1.84; In -0.54 -0.31 -2.60; Zn -0.89 2.45 -0.90; Zn -2.78 -0.01 -0.16; O -2.21 1.74 0.58; O 1.63 1.07 2.39; O -1.74 1.31 -2.19; O 2.76 -1.47 0.84; O 2.94 1.35 -0.43", "imaginary_wavenumber_cm⁻¹": 150}, "end": {"trapped_electrons": {"of_the_highest_filled_level": "In with 3 O has 21% (and gains 0.66 e)"}, "metals_about_the_emptied_site": "InGaZn2"}, "end_over_the_start_eV": {"r²SCAN": 0.72, "HSE06": 0.91, "DD-PBE0": 1.0, "HISS": 1.23, "HSE06, relaxed": 0.84}, "barrier_eV": {"r²SCAN": 1.21, "HSE06": 1.22, "DD-PBE0": 1.23, "HISS": 1.3, "HSE06, relaxed": 1.21}, "barrier's_range_across_methods": {"eV": 0.09, "percent_of_their_mean": 7}, "zero-point_change_eV": -0.03, "rates": {"100 °C": {"prefactor_THz": 20.0, "log10_of_the_rate_per_second": {"r²SCAN": -3.1, "HSE06": -3.1, "DD-PBE0": -3.4, "HISS": -4.3, "HSE06, relaxed": -3.1}, "range_in_decades": 1.2}, "250 °C": {"prefactor_THz": 19.0, "log10_of_the_rate_per_second": {"r²SCAN": 1.6, "HSE06": 1.5, "DD-PBE0": 1.4, "HISS": 0.7, "HSE06, relaxed": 1.6}, "range_in_decades": 0.8}, "400 °C": {"prefactor_THz": 18.0, "log10_of_the_rate_per_second": {"r²SCAN": 4.2, "HSE06": 4.1, "DD-PBE0": 4.0, "HISS": 3.5, "HSE06, relaxed": 4.2}, "range_in_decades": 0.6}}, "notes": ["At the end, in r²SCAN, the highest filled level lies over the conduction edge or within 0.3 eV of it, so in a larger cell the band may take its electrons."]}]}], "note_on_the_runs": "A run of rough relaxations has up to four, with the time of all and the steps of the longest.", "run_times": ["rough r²SCAN relaxations of a search, in our DFT code, 9 runs (161 atoms): 117 to 427 s each on 8 vCPUs (AMD EPYC).", "rough r²SCAN bands, with their saddles and descents, in our DFT code, 67 runs (161 atoms): 116 to 1,763 s each on 8 vCPUs (AMD EPYC, Intel Xeon).", "r²SCAN saddle search and single point, in our DFT code, 5 runs (161 atoms): 268 to 439 s each on 8 vCPUs (AMD EPYC).", "single points in HSE06, DD-PBE0, HISS, with the search for lower states, in our DFT code, 8 runs (161 atoms): 37 to 67 s each on one H200.", "HSE06 saddle search and single point, in our DFT code, 4 runs (161 atoms): 25 to 48 s each on one H200.", "r²SCAN relaxation and single point, in our DFT code, 4 runs (161 atoms): 235 to 373 s each on 8 vCPUs (AMD EPYC, Intel Xeon).", "HSE06 relaxation and single point, in our DFT code, 4 runs (161 atoms): 19 to 32 s each on one H200.", "the whole cell's rough r²SCAN force constants, by finite differences, in our DFT code, 6 runs (161 atoms): 140 to 185 s each on one H200.", "the whole cell's rough r²SCAN force constants, by finite differences, in our DFT code (161 atoms): 209 s on one H100.", "single points in r²SCAN, HSE06, DD-PBE0, HISS, with the search for lower states, in our DFT code, 2 runs (161 atoms): 41 to 43 s each on one H100."]}